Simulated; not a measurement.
{"material": "amorphous As₂₁S₇₉", "family": "chalcogenide glasses", "design": {"Ge": 0, "As": 21, "Sb": 0, "Si": 0, "Ga": 0, "chalcogens": {"S": 100}}, "nominal_atomic_percent": {"As": 21, "S": 79.0}, "method": "One small cell of this glass, which a learned potential quenched from the melt. r²SCAN-D3 in the DFT code relaxed the atoms without spin, in a cell whose volume the potential had set, and HSE06 was run on the result. A gap lies between a cell's highest filled and lowest empty levels at Γ. The gap without tail states leaves about four orbitals per hundred atoms out of each band. The formation energy is from the elements' crystals, with no correction. The quench is many orders of magnitude faster than any real melt's, and the glass has no hydrogen or pores, so a deposited film may be denser or lighter. This composition may crystallise or unmix when it is really melted. In tests r²SCAN-D3 lowered the potential's resting cells by 20 to 75 meV/atom, so the potential's structures are approximate.", "check_against_measurements": "None of these values has been checked against measurements.", "atoms_in_the_cell": {"As": 16, "S": 62}, "shows_crystalline_order": false, "formation_energy_ev_per_atom": 0.026, "r2scan_gap_ev": 0.922, "r2scan_gap_without_tail_states_ev": 2.242, "hse06_gap_ev": 1.448, "hse06_gap_without_tail_states_ev": 2.919, "relaxation": {"converged": true, "steps": 31, "energy_change_ev": -4.104, "largest_force_left_ev_per_angstrom": 0.044}, "structure_from_the_learned_potential": {"cubic_cell_side_angstrom": 12.895, "positions_angstrom": {"As": [[1.617, 2.639, 9.683], [3.188, 0.399, 12.871], [8.219, 4.791, 8.603], [3.825, 4.022, 2.248], [11.009, 7.473, 7.802], [12.821, 0.442, 11.727], [4.348, 3.22, 11.156], [10.06, 3.001, 11.967], [9.915, 6.517, 2.361], [8.925, 9.769, 2.714], [6.791, 11.834, 11.941], [7.564, 11.616, 5.313], [12.055, 8.923, 3.462], [5.836, 3.688, 4.626], [3.447, 11.041, 6.618], [12.015, 12.227, 5.134]], "S": [[10.679, 11.475, 6.861], [4.59, 6.438, 11.772], [1.77, 1.328, 1.579], [9.622, 3.051, 2.202], [5.699, 0.161, 5.228], [11.886, 12.596, 0.771], [11.682, 6.712, 3.783], [12.083, 1.542, 5.67], [4.886, 5.233, 10.145], [0.904, 11.346, 11.168], [2.183, 3.688, 11.624], [8.397, 7.727, 3.51], [7.593, 6.893, 7.954], [12.03, 3.555, 0.082], [8.838, 0.538, 4.664], [0.347, 7.552, 7.31], [0.537, 12.714, 2.147], [7.244, 12.639, 9.872], [3.536, 8.358, 8.687], [11.348, 8.157, 10.829], [11.381, 6.384, 9.773], [3.462, 10.398, 8.798], [10.346, 12.655, 3.592], [8.895, 11.06, 12.512], [9.697, 9.967, 5.987], [4.806, 12.818, 7.045], [11.634, 3.305, 2.095], [7.821, 7.822, 9.798], [6.024, 1.056, 1.664], [4.185, 7.876, 6.784], [10.828, 0.021, 10.687], [9.308, 4.309, 6.65], [1.653, 4.511, 8.35], [6.607, 9.429, 9.769], [11.132, 5.125, 6.726], [2.404, 11.179, 12.567], [5.095, 9.561, 6.046], [3.87, 2.706, 4.082], [7.017, 10.847, 3.256], [6.375, 6.506, 12.819], [3.753, 1.956, 9.371], [1.763, 8.102, 1.488], [1.433, 3.686, 6.491], [7.674, 10.933, 8.791], [11.111, 3.19, 9.911], [7.239, 4.658, 12.656], [1.619, 6.145, 0.955], [6.99, 1.072, 12.744], [0.943, 1.691, 6.757], [10.982, 9.446, 9.283], [8.923, 4.657, 3.258], [9.169, 5.12, 12.059], [5.302, 5.418, 3.264], [0.573, 9.368, 6.376], [10.835, 1.332, 9.101], [12.765, 8.858, 1.274], [6.497, 3.455, 7.889], [1.218, 8.932, 4.471], [8.361, 9.286, 0.535], [1.881, 5.118, 2.73], [5.276, 4.569, 6.701], [4.61, 12.457, 1.528]]}}, "structure_relaxed_by_dft": {"cubic_cell_side_angstrom": 12.895, "positions_angstrom": {"As": [[1.778, 2.656, 9.739], [3.022, 1.13, 0.362], [8.431, 4.774, 8.797], [3.771, 3.896, 2.533], [11.319, 7.451, 7.468], [12.732, 0.609, 11.938], [4.156, 3.94, 11.299], [9.872, 3.918, 11.928], [9.704, 6.367, 2.284], [8.791, 9.709, 2.792], [6.99, 11.922, 12.304], [7.206, 11.449, 5.19], [12.197, 8.827, 2.853], [5.96, 3.549, 4.782], [3.186, 10.971, 6.82], [11.563, 11.774, 5.206]], "S": [[10.117, 10.454, 6.458], [4.679, 6.896, 11.443], [1.282, 1.311, 1.969], [8.85, 3.112, 2.288], [5.428, 12.833, 5.541], [11.918, 12.155, 0.67], [11.667, 6.7, 3.411], [11.413, 0.568, 6.687], [5.43, 5.523, 10.187], [1.315, 12.173, 10.779], [2.092, 4.675, 10.695], [8.05, 7.63, 3.253], [8.209, 6.929, 8.12], [11.441, 4.041, 0.684], [8.494, 0.446, 4.897], [0.658, 7.401, 6.899], [0.543, 12.352, 2.13], [7.16, 12.704, 10.136], [4.221, 8.082, 8.308], [11.339, 8.956, 10.488], [11.923, 7.101, 10.179], [2.875, 9.653, 8.633], [10.056, 12.694, 3.758], [9.116, 11.197, 12.592], [10.303, 8.611, 5.646], [4.996, 12.23, 7.456], [10.718, 2.436, 1.757], [7.628, 8.142, 9.767], [6.062, 1.289, 1.806], [3.878, 7.711, 6.349], [10.726, 0.586, 10.863], [9.443, 4.444, 6.807], [1.559, 3.232, 7.531], [6.85, 9.759, 8.787], [11.326, 5.274, 6.792], [2.642, 11.985, 12.342], [4.433, 9.497, 5.524], [3.881, 2.655, 4.399], [6.829, 10.817, 3.024], [6.139, 6.974, 0.238], [3.981, 2.141, 9.914], [2.081, 7.634, 0.948], [1.769, 1.289, 6.867], [8.233, 11.336, 9.097], [11.395, 3.839, 10.238], [7.336, 5.446, 0.048], [1.605, 5.642, 1.048], [6.999, 1.235, 12.834], [0.262, 0.176, 7.711], [11.843, 10.059, 8.965], [9.165, 4.593, 3.647], [9.128, 6.056, 11.817], [5.536, 5.156, 3.245], [0.781, 9.201, 5.922], [10.793, 2.061, 9.41], [0.312, 8.67, 0.81], [6.597, 3.566, 8.018], [1.279, 8.873, 3.977], [8.692, 9.372, 0.514], [1.86, 5.04, 3.008], [5.556, 4.717, 6.7], [4.484, 0.023, 1.713]]}}, "run_times": ["a learned potential's quench at 0.5 K/ps in LAMMPS, 4 melts to a run, 4 runs (400 atoms): 3,907 to 7,066 s each on 4 vCPUs (AMD EPYC, Intel Xeon).", "a learned potential's quench of 6 small cells in LAMMPS (78 atoms): 296 s on 4 vCPUs (Intel Xeon).", "r²SCAN-D3 relaxation, 6 runs (77 to 83 atoms): 158 to 377 s each on 16 vCPUs (AMD EPYC, Intel Xeon).", "r²SCAN-D3 single point, 6 runs (77 to 83 atoms): 6 to 18 s each on 16 vCPUs (AMD EPYC, Intel Xeon).", "HSE06 single point, 6 runs (77 to 83 atoms): 15 to 34 s each on 16 vCPUs (AMD EPYC, Intel Xeon)."]}